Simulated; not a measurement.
{"series": "The 180° wall on (21-30), an IDB* with a kink every 2½ cells, whose step moves those kinks, in AlN alloyed with Sc, in arrangement 2", "what_changes": "the share of its Al that is replaced", "about": "These values are gathered from the members' own records, and the series may have further members that aren't given here. A pair of members is compared in the methods that have both. The methods disagree on it if two put it in opposite orders, each by more than any stated margin, and it's otherwise too close to tell if one is within that margin. Signs are counted likewise. A percentage is null where the mean size is within the margin. Agreement between methods doesn't show that they're right.", "quantities": [{"quantity": "the wall's energy, in mJ/m²", "methods_and_checks": ["Plane-wave PAW DFT at 0 K in the DFT code. The structures are r²SCAN+rVV10's, and the other methods are single points on those, scaled to their own lattices. No directly measured wall energy was found to check these against."], "members": [{"member": "4.6%", "r²SCAN+rVV10": 285.0, "r²SCAN": 270.0, "PBEsol": 279.0, "LDA": 294.0, "HSE06": 274.0}, {"member": "8.3%", "r²SCAN+rVV10": 275.0, "r²SCAN": 261.0, "PBEsol": 267.0, "LDA": 281.0, "HSE06": 264.0}, {"member": "13.0%", "r²SCAN+rVV10": 251.0, "r²SCAN": 239.0, "PBEsol": 242.0, "LDA": 254.0, "HSE06": 240.0}, {"member": "16.7%", "r²SCAN+rVV10": 245.0, "r²SCAN": 232.0, "PBEsol": 233.0, "LDA": 246.0, "HSE06": 232.0}, {"member": "20.4%", "r²SCAN+rVV10": 221.0, "r²SCAN": 209.0, "PBEsol": 210.0, "LDA": 222.0, "HSE06": 208.0}, {"member": "25.0%", "r²SCAN+rVV10": 217.0, "r²SCAN": 207.0, "PBEsol": 205.0, "LDA": 216.0, "HSE06": 205.0}, {"member": "29.6%", "r²SCAN+rVV10": 200.0, "r²SCAN": 190.0, "PBEsol": 189.0, "LDA": 199.0, "HSE06": 187.0}, {"member": "33.3%", "r²SCAN+rVV10": 219.0, "r²SCAN": 209.0, "PBEsol": 203.0, "LDA": 214.0, "HSE06": 205.0}, {"member": "37.0%", "r²SCAN+rVV10": 190.0, "r²SCAN": 182.0, "PBEsol": 177.0, "LDA": 186.0, "HSE06": 177.0}, {"member": "41.7%", "r²SCAN+rVV10": 190.0, "r²SCAN": 183.0, "PBEsol": 178.0, "LDA": 187.0, "HSE06": 178.0}, {"member": "45.4%", "r²SCAN+rVV10": 170.0, "r²SCAN": 164.0, "PBEsol": 163.0, "LDA": 171.0, "HSE06": 159.0}, {"member": "50.0%", "r²SCAN+rVV10": 125.0, "r²SCAN": 120.0, "PBEsol": 122.0, "LDA": 129.0, "HSE06": 115.0}], "agreement": {"margin": 10.0, "all methods": {"on_each_member's_sign": {"agree": 12, "disagree": 0}, "on_each_pair's_order": {"agree": 58, "disagree": 0, "too_close_to_tell": 8}}, "r²SCAN against r²SCAN+rVV10": {"on_each_member's_sign": {"agree": 12, "disagree": 0}, "on_each_pair's_order": {"agree": 58, "disagree": 0, "too_close_to_tell": 8}, "mean_difference": -10.2, "mean_absolute_difference_as_percent_of_the_mean_size": 4.7, "mean_absolute_difference_in_changes_between_members_as_percent_of_their_mean_size": 7.2}, "PBEsol against r²SCAN+rVV10": {"on_each_member's_sign": {"agree": 12, "disagree": 0}, "on_each_pair's_order": {"agree": 58, "disagree": 0, "too_close_to_tell": 8}, "mean_difference": -10.0, "mean_absolute_difference_as_percent_of_the_mean_size": 4.6, "mean_absolute_difference_in_changes_between_members_as_percent_of_their_mean_size": 7.8}, "LDA against r²SCAN+rVV10": {"on_each_member's_sign": {"agree": 12, "disagree": 0}, "on_each_pair's_order": {"agree": 58, "disagree": 0, "too_close_to_tell": 8}, "mean_difference": 0.917, "mean_absolute_difference_as_percent_of_the_mean_size": 1.5, "mean_absolute_difference_in_changes_between_members_as_percent_of_their_mean_size": 9.2}, "HSE06 against r²SCAN+rVV10": {"on_each_member's_sign": {"agree": 12, "disagree": 0}, "on_each_pair's_order": {"agree": 58, "disagree": 0, "too_close_to_tell": 8}, "mean_difference": -12.0, "mean_absolute_difference_as_percent_of_the_mean_size": 5.6, "mean_absolute_difference_in_changes_between_members_as_percent_of_their_mean_size": 2.6}}}]}